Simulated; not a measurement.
{"formula": "Lu2Ta2O7Cl2", "space_group": "C2/m", "property": "band gap", "method": {"name": "HSE06, without phonons or spin–orbit coupling, but for the values that name the coupling", "program": "dft"}, "notes": ["HSE06's band edges were sought on its k-mesh, at points where the ground state's bands lie at or near their edges, and where its own levels pointed to a narrower gap. So a place that symmetry doesn't fix is usually taken from those bands, and is only rough.", "The change that spin–orbit coupling makes to the gap is from HSE06 made self-consistent with it.", "Coordinates of k are in the reciprocal axes of the conventional cell."], "structure": {"cell": {"a": 15.194, "b": 3.85, "c": 6.752, "beta": 114.56}, "sites": [["Lu", "4i", 0.3013, 0, 0.341], ["Ta", "4i", 0.0354, 0, 0.3046], ["O", "2a", 0, 0, 0], ["O", "4i", 0.0834, 0, 0.6611], ["O", "4i", 0.1811, 0, 0.4443], ["O", "4i", 0.4459, 0, 0.6457], ["Cl", "4i", 0.3184, 0, 0.9353]], "relaxed_in": "r²SCAN", "starting_structure": "a guess, made by putting other elements into another crystal's structure, and relaxing or resizing it with learned potentials"}, "values": {"band_gap_eV": 4.55, "gap_type": "indirect", "valence_top_at": "near k = (0.58, 0, −0.5)", "conduction_bottom_at": "zone-boundary point k = (1, 0, 0)", "least_direct_gap_eV": 4.64, "least_direct_gap_at": "Γ", "band_gap_with_spin_orbit_eV": 4.51, "least_direct_gap_with_spin_orbit_eV": 4.6}, "ground_state": {"method": "r²SCAN", "program": "dft", "energy_above_hull_meV_per_atom": 27, "band_gap_eV": 3.59, "band_gap_with_spin_orbit_eV": 3.55, "magnetic_order": "none"}, "notes_on_the_results": {"on_the_method": {"known_error": "In our tests on 35 oxides of early transition metals to which it gave over 4 eV, HSE06's gap was always wider than the measured one, mostly an edge of absorption, by 1.0 eV on average."}}, "run_times": {"this_property": ["HSE06 single point with band energies, 2 runs (13 atoms, 36 k-points): 13 s (bands at 1 k-point) and 17 s (bands at 6 k-points) on 16 vCPUs (Intel Xeon).", "HSE06+SOC single point with band energies (13 atoms, 36 k-points, bands at 1 k-point): 1.8 min on 16 vCPUs (Intel Xeon).", "Together these used 37 vCPU-minutes."]}}